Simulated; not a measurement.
{"material": "P6₃/mmc MgMoN₂(10-12) on Pbam PbZrO₃(001)", "family": "junctions of semiconductors and insulators", "design": {"substrate": "PbZrO3", "film": "MgMoN2", "fit": 1}, "method": "One abrupt interface between two stoichiometric slabs in vacuum, at 0 K, with the film strained to the substrate. Indices are on the axes of each space group's standard setting. Each crystal was relaxed beforehand in r²SCAN+rVV10 in VASP. The learned potential PET-MAD ranked its faces and endings, and with D3 chose the arrangement, and but for magnetic metals and some other magnets set the film's thinning and inner displacements and each slab's far face, which DFT holds as they are. r²SCAN+rVV10 in our DFT code (PAW, 480 eV, dipole correction) relaxed up to 6 Å on each side of the interface, and the same atoms of each slab alone, for up to three pairs of endings. The values are those of the pair with the highest work of separation less the cost of its two cuts, which is the potential's less what the bare slabs gain in DFT. Band edges are those of the unstrained bulk crystals in HSE06, plus any spin–orbit shift from r²SCAN in VASP, lined up by the atoms' potentials in each slab's middle, and followed to the interface along any field there.", "check_against_measurements": {"summary": "The valence offsets were compared with published measurements on 103 pairs, whatever face was measured, and the conduction offsets on 40, many of them derived from measured gaps. They were 0.91 and 0.93 eV off (root mean square). Half of the valence offsets were within 0.38 eV, but 19 missed by over 1 eV, and the worst by 3.9 eV. Sorted afterwards, those with a face that is said to be made neutral by a partly filled plane, or with a warning of a field, did no better than predicting no change, and those with a gap of over 6 eV were about 1.2 eV off. The work and the dipole are unchecked. About a fifth of the library was added after this comparison: most of its magnets, ordered alloys and semimetals, every crystal of over 24 atoms, and those with Pr, Nd or a noble gas.", "properties": {"valence offset": {"bar": "missed, with a mean error in a change of 0.92 eV, against a bar of 0.35 and 1.76 for predicting no change", "least_change_taken_as_resolved": "0.95 eV"}, "conduction offset": {"bar": "missed, with a mean error in a change of 0.70 eV, against a bar of 0.35 and 1.42 for predicting no change", "least_change_taken_as_resolved": "0.95 eV"}}}, "warnings": ["Only those faces of PbZrO₃ that have small cells were tried, so it may have one of lower energy.", "Nothing tests how far the two crystals would react in time, or whether this interface could be grown. Other faces, endings or oxygen contents can give very different values."], "caution": "Some of these results are doubtful; see the notes after them.", "substrate": {"formula": "PbZrO3", "space_group": "Pbam", "lattice_lengths_A": [5.88, 11.804, 8.193], "face": "(001)", "cells_in_the_ending": 1, "outer_planes_before_relaxing": "O₄, Zr₄O₄ at 0.5 Å, Pb₄O₄ at 2.4 Å", "on_the_relaxed_bare_face": "each element's outermost atom lies at a depth of 0.0 Å for O, 0.4 Å for Zr and 2.2 Å for Pb", "hse06_gap_eV": 3.53, "r2scan_rvv10_gap_without_spin_orbit_coupling_eV": 3.12, "spin_orbit_coupling_included": true, "bare_ionisation_energy_eV": 5.81, "bare_electron_affinity_eV": 2.28}, "film": {"formula": "MgMoN2", "space_group": "P6_3/mmc", "lattice_lengths_A": [2.906, 2.906, 10.504], "face": "(10-12)", "cells_in_the_ending": 1, "outer_planes_before_relaxing": "N, MoN at 1.1 Å, Mg₂N at 1.4 Å, Mo at 1.7 Å", "on_the_relaxed_bare_face": "each element's outermost atom lies at a depth of 0.0 Å for N, 1.0 Å for Mo and 1.0 Å for Mg", "note": "The lattice lengths are the unstrained crystal's, and the bare levels the strained film's.", "hse06_gap_eV": 1.28, "r2scan_rvv10_gap_without_spin_orbit_coupling_eV": 0.87, "spin_orbit_coupling_included": true, "bare_ionisation_energy_eV": 4.59, "bare_electron_affinity_eV": 3.31}, "fit": "2 cells of MgMoN₂(10-12) on 1 of PbZrO₃(001), with [1-210] along [100], in 69.4 Å² and 280 atoms; the film is strained by +1.3% and +1.2% in the plane and −0.5% along its normal", "values": {"valence_offset_eV": 2.39, "conduction_offset_eV": 0.14, "work_of_separation_J_per_m2": 2.09, "shortest_distance_across_A": 2.03, "interface_dipole_eV": 1.17, "alignment": "between types I and II, as the two conduction edges are nearly level"}, "standard_errors": {"work_of_separation_J_per_m2": 0.01, "valence_offset_eV": 0.01, "conduction_offset_eV": 0.01, "interface_dipole_eV": 0.02, "shortest_distance_across_A": 0.01}, "definitions": {"valence_offset_eV": "The film's valence edge less the substrate's.", "conduction_offset_eV": "The film's conduction edge less the substrate's.", "work_of_separation_J_per_m2": "The energy to part the interface into two relaxed slabs, with the film still strained.", "shortest_distance_across_A": "The shortest distance between an atom of the substrate and one of the film.", "interface_dipole_eV": "How far joining raises the film's levels against the substrate's, from where a common vacuum level puts them.", "standard_errors": "Rough allowances for tied endings, a field in a slab, charge in r²SCAN's bands or a semimetal's gap on the k-mesh. They aren't statistical, and leave out the method's own error."}, "search": ["the learned potential PET-MAD, with D3's dispersion, relaxed 30 placings of 3 pairs of endings, and has a work of separation of 2.07 J/m² for this one", "PbZrO₃ ends, before relaxing and in one cell of its face, in O₄, Zr₄O₄ at 0.5 Å, Pb₄O₄ at 2.4 Å", "MgMoN₂ ends, before relaxing and in one cell of its face, in N, MoN at 1.1 Å, Mg₂N at 1.4 Å, Mo at 1.7 Å"], "other_endings": ["in the same DFT with PbZrO₃ ending in Zr₄O₄, O₄ at 0.5 Å, Pb₄O₄ at 2.3 Å, which ranks 0.02 J/m² behind: valence offset +2.41 eV, conduction offset +0.16 eV, dipole +1.22 eV and work of separation 2.08 J/m², with a bare ionisation energy of 5.79 eV for PbZrO₃ and Mo–O nearest across (its joined cell's furthest atom, of O, moved 0.80 Å; less sure, for next to no gap in the joined cell and states deep in a bare slab's gap)", "in the same DFT with PbZrO₃ ending in Pb₄O₄, Zr₄O₄ at 1.9 Å, O₄ at 2.3 Å, which ranks 1.32 J/m² behind: valence offset +2.27 eV, conduction offset +0.01 eV, dipole +1.49 eV and work of separation 0.78 J/m², with a bare ionisation energy of 5.37 eV for PbZrO₃ and Mg–O nearest across (its joined cell's furthest atom, of Mg, moved 0.73 Å; less sure, for next to no gap in the joined cell and states deep in a bare slab's gap)", "another pair of endings ties with the first, in this ranking or in the potential's alone, so its values could have come first"], "bonding": "shortest distance across 2.03 Å (Mo–O, the film's atom first); contacts within 1.17 times their covalent radii and 0.7 Å of both atoms' shortest: Mo–O 5.8 per nm² at 2.03–2.13 Å, Mg–O 2.9 per nm² at 2.08–2.09 Å, N–Zr 5.8 per nm² at 2.11–2.26 Å, Mg–Zr 1.4 per nm² at 3.05 Å", "structure": {"cell_A": [[5.88, 0.0, 0.0], [0.0, 11.804, 0.0], [0.0, 0.0, 60.48]], "symbols": "Pb Pb Pb Pb O O O O O O O O Zr Zr Zr Zr O O O O Pb Pb Pb Pb O O O O O O O O Zr Zr Zr Zr O O O O Pb Pb Pb Pb O O O O O O O O Zr Zr Zr Zr O O O O Pb Pb Pb Pb O O O O O O O O Zr Zr Zr Zr O O O O Pb Pb Pb Pb O O O O O O O O Zr Zr Zr Zr O O O O Pb Pb Pb Pb O O O O O O O O Zr Zr Zr Zr O O O O N Mo N Mg Mg N Mo N N Mo N Mg Mg N Mo N N Mo N Mg Mg N Mo N N Mo N Mg Mg N Mo N N Mo N Mg Mg N Mo N N Mo N Mg Mg N Mo N N Mo N Mg Mg N Mo N N Mo N Mg Mg N Mo N N Mo N Mg Mg N Mo N N Mo N Mg Mg N Mo N N Mo N Mg Mg N Mo N N Mo N Mg Mg N Mo N N Mo N Mg Mg N Mo N N Mo N Mg Mg N Mo N N Mo N Mg Mg N Mo N N Mo N Mg Mg N Mo N N Mo N Mg Mg N Mo N N Mo N Mg Mg N Mo N N Mo N Mg Mg N Mo N N Mo N Mg Mg N Mo N", "substrate_atoms": 120, "positions_from_the_learned_potential_A": [[0.82, 1.59, 6.85], [4.79, 10.03, 7.19], [3.76, 4.32, 6.85], [1.85, 7.67, 7.2], [1.24, 9.85, 7.16], [4.61, 2.26, 7.32], [4.18, 7.85, 7.16], [1.67, 3.64, 7.32], [0.28, 0.32, 8.75], [3.23, 5.58, 8.75], [0.26, 6.09, 8.99], [3.19, 11.62, 8.98], [4.49, 7.27, 9.12], [1.43, 4.41, 9.26], [4.36, 1.49, 9.26], [1.54, 10.44, 9.12], [5.47, 9.19, 9.26], [0.03, 3.01, 9.76], [2.97, 2.89, 9.76], [2.53, 8.52, 9.26], [1.24, 1.54, 11.24], [4.63, 10.25, 11.26], [4.18, 4.36, 11.24], [1.69, 7.46, 11.25], [1.18, 10.56, 11.19], [4.71, 1.02, 11.27], [4.12, 7.15, 11.19], [1.77, 4.88, 11.27], [0.18, 2.82, 13.03], [5.7, 8.99, 13.03], [2.76, 8.72, 13.03], [3.12, 3.09, 13.03], [1.42, 4.43, 13.29], [4.46, 7.37, 13.29], [1.52, 10.34, 13.29], [4.36, 1.47, 13.29], [0.0, 5.9, 13.47], [2.94, 0.0, 13.47], [0.0, 0.0, 13.68], [2.94, 5.9, 13.68], [1.19, 1.45, 15.34], [4.69, 10.35, 15.34], [4.13, 4.45, 15.34], [1.75, 7.35, 15.34], [1.32, 9.95, 15.34], [4.56, 1.86, 15.34], [4.26, 7.76, 15.34], [1.62, 4.04, 15.34], [0.0, 0.0, 17.0], [2.94, 5.9, 17.0], [0.0, 5.9, 17.2], [2.94, 0.0, 17.2], [4.46, 7.37, 17.38], [1.42, 4.43, 17.38], [4.36, 1.47, 17.38], [1.52, 10.34, 17.38], [5.7, 8.99, 17.65], [0.18, 2.82, 17.65], [3.12, 3.09, 17.65], [2.76, 8.72, 17.65], [1.23, 1.52, 19.44], [4.65, 10.28, 19.44], [4.17, 4.38, 19.44], [1.71, 7.42, 19.44], [1.18, 10.69, 19.44], [4.7, 1.11, 19.44], [4.12, 7.01, 19.44], [1.76, 4.79, 19.44], [0.18, 2.82, 21.22], [5.7, 8.99, 21.22], [2.76, 8.72, 21.22], [3.12, 3.09, 21.22], [1.42, 4.43, 21.49], [4.46, 7.37, 21.49], [1.52, 10.34, 21.49], [4.36, 1.47, 21.49], [0.0, 5.9, 21.67], [2.94, 0.0, 21.67], [0.0, 0.0, 21.87], [2.94, 5.9, 21.87], [1.19, 1.45, 23.53], [4.69, 10.35, 23.53], [4.13, 4.45, 23.53], [1.75, 7.35, 23.53], [1.32, 9.95, 23.53], [4.56, 1.86, 23.53], [4.26, 7.76, 23.53], [1.62, 4.04, 23.53], [0.0, 0.0, 25.19], [2.94, 5.9, 25.19], [5.84, 5.94, 25.35], [2.93, 11.76, 25.35], [4.4, 7.41, 25.57], [1.38, 4.5, 25.56], [4.36, 1.4, 25.54], [1.52, 10.26, 25.59], [5.64, 9.06, 25.8], [0.07, 2.88, 25.84], [3.04, 3.0, 25.86], [2.74, 8.71, 25.77], [1.43, 1.53, 27.37], [4.69, 10.16, 27.7], [4.24, 4.33, 27.51], [1.58, 7.24, 28.08], [1.21, 10.55, 27.82], [4.51, 0.77, 27.64], [4.25, 7.33, 27.69], [1.64, 4.96, 27.56], [0.04, 2.8, 28.71], [5.82, 8.98, 29.93], [2.9, 8.95, 29.94], [2.95, 2.8, 28.72], [1.44, 4.18, 29.57], [4.43, 7.43, 29.69], [1.51, 10.54, 29.89], [4.44, 1.54, 29.47], [0.06, 6.0, 29.77], [2.92, 0.23, 30.33], [0.02, 0.24, 30.39], [2.85, 6.02, 29.8], [4.38, 11.53, 53.63], [4.39, 10.06, 52.65], [2.91, 8.53, 52.67], [4.38, 6.93, 52.5], [2.91, 0.88, 52.59], [2.91, 5.28, 52.31], [4.39, 3.87, 51.9], [2.91, 10.76, 51.33], [4.38, 1.85, 51.22], [2.92, 8.84, 50.46], [4.38, 7.32, 50.33], [2.91, 5.79, 50.17], [4.38, 11.68, 50.15], [4.38, 4.14, 49.97], [2.91, 2.58, 49.82], [4.38, 9.65, 49.18], [2.91, 0.69, 48.84], [4.38, 7.75, 48.28], [2.91, 6.22, 48.1], [4.38, 4.62, 47.91], [2.91, 10.52, 47.91], [2.91, 3.02, 47.73], [4.38, 1.49, 47.54], [2.91, 8.55, 46.97], [4.38, 11.39, 46.59], [2.91, 6.65, 46.03], [4.38, 5.12, 45.84], [2.91, 3.51, 45.65], [4.38, 9.42, 45.65], [4.38, 1.92, 45.47], [2.91, 0.38, 45.28], [4.38, 7.45, 44.72], [2.91, 10.29, 44.33], [4.38, 5.55, 43.77], [2.91, 4.02, 43.58], [4.38, 2.41, 43.4], [2.91, 8.32, 43.39], [2.91, 0.82, 43.21], [4.38, 11.08, 43.02], [2.91, 6.35, 42.46], [4.38, 9.18, 42.08], [2.91, 4.45, 41.51], [4.38, 2.91, 41.32], [2.91, 1.31, 41.14], [4.38, 7.21, 41.14], [4.38, 11.52, 40.96], [2.91, 9.98, 40.76], [4.38, 5.25, 40.2], [5.85, 8.08, 39.82], [4.38, 3.35, 39.26], [2.91, 1.81, 39.06], [4.38, 0.21, 38.88], [2.91, 6.11, 38.88], [5.85, 10.42, 38.7], [4.38, 8.88, 38.5], [2.91, 4.14, 37.94], [4.38, 6.98, 37.56], [5.85, 2.24, 37.0], [4.38, 0.71, 36.8], [2.91, 10.91, 36.62], [4.38, 5.01, 36.62], [4.38, 9.32, 36.46], [2.91, 7.79, 36.26], [4.38, 3.03, 35.69], [5.84, 5.9, 35.35], [4.38, 1.1, 34.73], [2.91, 11.38, 34.57], [4.38, 9.8, 34.38], [2.91, 3.91, 34.42], [5.85, 8.23, 34.2], [4.38, 6.72, 34.02], [2.92, 1.89, 33.41], [4.38, 4.83, 33.15], [5.8, 0.0, 32.5], [4.38, 10.38, 32.36], [2.89, 8.71, 32.0], [4.37, 2.94, 32.21], [4.39, 7.09, 31.93], [2.87, 5.55, 31.85], [5.88, 3.73, 31.1], [1.44, 11.53, 53.63], [1.45, 10.06, 52.65], [5.85, 8.53, 52.67], [1.44, 6.93, 52.5], [5.86, 0.88, 52.59], [5.85, 5.28, 52.31], [1.45, 3.87, 51.9], [5.86, 10.76, 51.33], [1.44, 1.85, 51.22], [5.86, 8.84, 50.46], [1.44, 7.32, 50.33], [5.85, 5.79, 50.17], [1.44, 11.68, 50.15], [1.44, 4.14, 49.97], [5.85, 2.58, 49.82], [1.44, 9.65, 49.18], [5.85, 0.69, 48.84], [1.44, 7.75, 48.28], [5.85, 6.22, 48.1], [1.44, 4.62, 47.91], [5.85, 10.52, 47.91], [5.85, 3.02, 47.73], [1.44, 1.49, 47.54], [5.85, 8.55, 46.97], [1.44, 11.39, 46.59], [5.85, 6.65, 46.03], [1.44, 5.12, 45.84], [5.85, 3.51, 45.65], [1.44, 9.42, 45.65], [1.44, 1.92, 45.47], [5.85, 0.38, 45.28], [1.44, 7.45, 44.72], [5.85, 10.29, 44.33], [1.44, 5.55, 43.77], [5.85, 4.02, 43.58], [1.44, 2.41, 43.4], [5.85, 8.32, 43.39], [5.85, 0.82, 43.21], [1.44, 11.08, 43.02], [5.85, 6.35, 42.46], [1.44, 9.18, 42.08], [5.85, 4.45, 41.51], [1.44, 2.91, 41.32], [5.85, 1.31, 41.14], [1.44, 7.21, 41.14], [1.44, 11.52, 40.96], [5.85, 9.98, 40.76], [1.44, 5.25, 40.2], [2.91, 8.08, 39.82], [1.44, 3.35, 39.26], [5.85, 1.81, 39.06], [1.44, 0.21, 38.88], [5.85, 6.11, 38.88], [2.91, 10.42, 38.7], [1.44, 8.88, 38.5], [5.85, 4.14, 37.94], [1.44, 6.98, 37.56], [2.91, 2.24, 37.0], [1.44, 0.71, 36.8], [5.85, 10.91, 36.62], [1.44, 5.01, 36.62], [1.44, 9.32, 36.45], [5.85, 7.79, 36.26], [1.44, 3.03, 35.69], [2.92, 5.9, 35.35], [1.44, 1.1, 34.72], [5.86, 11.38, 34.56], [1.44, 9.81, 34.33], [5.85, 3.91, 34.41], [2.91, 8.23, 34.2], [1.44, 6.7, 34.05], [5.84, 1.88, 33.41], [1.44, 4.81, 33.2], [2.97, 11.8, 32.52], [1.45, 10.32, 32.17], [5.87, 8.74, 32.0], [1.44, 2.79, 32.19], [1.44, 7.07, 32.05], [0.01, 5.54, 31.84], [2.86, 3.75, 31.1]], "relaxed_positions_A": [[0.82, 1.59, 6.85], [4.79, 10.03, 7.19], [3.76, 4.32, 6.85], [1.85, 7.67, 7.2], [1.24, 9.85, 7.16], [4.61, 2.26, 7.32], [4.18, 7.85, 7.16], [1.67, 3.64, 7.32], [0.28, 0.32, 8.75], [3.23, 5.58, 8.75], [0.26, 6.09, 8.99], [3.19, 11.62, 8.98], [4.49, 7.27, 9.12], [1.43, 4.41, 9.26], [4.36, 1.49, 9.26], [1.54, 10.44, 9.12], [5.47, 9.19, 9.26], [0.03, 3.01, 9.76], [2.97, 2.89, 9.76], [2.53, 8.52, 9.26], [1.24, 1.54, 11.24], [4.63, 10.25, 11.26], [4.18, 4.36, 11.24], [1.69, 7.46, 11.25], [1.18, 10.56, 11.19], [4.71, 1.02, 11.27], [4.12, 7.15, 11.19], [1.77, 4.88, 11.27], [0.18, 2.82, 13.03], [5.7, 8.99, 13.03], [2.76, 8.72, 13.03], [3.12, 3.09, 13.03], [1.42, 4.43, 13.29], [4.46, 7.37, 13.29], [1.52, 10.34, 13.29], [4.36, 1.47, 13.29], [0.0, 5.9, 13.47], [2.94, 0.0, 13.47], [0.0, 0.0, 13.68], [2.94, 5.9, 13.68], [1.19, 1.45, 15.34], [4.69, 10.35, 15.34], [4.13, 4.45, 15.34], [1.75, 7.35, 15.34], [1.32, 9.95, 15.34], [4.56, 1.86, 15.34], [4.26, 7.76, 15.34], [1.62, 4.04, 15.34], [0.0, 0.0, 17.0], [2.94, 5.9, 17.0], [0.0, 5.9, 17.2], [2.94, 0.0, 17.2], [4.46, 7.37, 17.38], [1.42, 4.43, 17.38], [4.36, 1.47, 17.38], [1.52, 10.34, 17.38], [5.7, 8.99, 17.65], [0.18, 2.82, 17.65], [3.12, 3.09, 17.65], [2.76, 8.72, 17.65], [1.23, 1.52, 19.44], [4.65, 10.28, 19.44], [4.17, 4.38, 19.44], [1.71, 7.42, 19.44], [1.18, 10.69, 19.44], [4.7, 1.11, 19.44], [4.12, 7.01, 19.44], [1.76, 4.79, 19.44], [0.18, 2.82, 21.22], [5.7, 8.99, 21.22], [2.76, 8.72, 21.22], [3.12, 3.09, 21.22], [1.42, 4.43, 21.49], [4.46, 7.37, 21.49], [1.52, 10.34, 21.49], [4.36, 1.47, 21.49], [0.0, 5.9, 21.67], [2.94, 0.0, 21.67], [0.0, 0.0, 21.87], [2.94, 5.9, 21.87], [1.19, 1.45, 23.53], [4.69, 10.35, 23.53], [4.13, 4.45, 23.53], [1.75, 7.35, 23.53], [1.32, 9.95, 23.53], [4.56, 1.86, 23.53], [4.26, 7.76, 23.53], [1.62, 4.04, 23.53], [0.0, 0.0, 25.19], [2.94, 5.9, 25.19], [5.84, 5.94, 25.36], [2.94, 11.75, 25.36], [4.41, 7.41, 25.57], [1.37, 4.49, 25.55], [4.37, 1.4, 25.55], [1.51, 10.27, 25.61], [5.62, 9.08, 25.79], [0.09, 2.86, 25.83], [3.06, 3.01, 25.86], [2.7, 8.69, 25.76], [1.45, 1.54, 27.4], [4.69, 10.17, 27.68], [4.22, 4.36, 27.51], [1.65, 7.25, 27.97], [1.19, 10.56, 27.82], [4.51, 0.77, 27.67], [4.18, 7.33, 27.68], [1.68, 4.95, 27.53], [0.05, 2.8, 28.71], [5.81, 9.02, 29.94], [2.9, 8.98, 29.95], [2.98, 2.82, 28.75], [1.43, 4.25, 29.59], [4.44, 7.43, 29.7], [1.51, 10.48, 29.91], [4.46, 1.6, 29.49], [0.06, 6.02, 29.75], [2.89, 0.27, 30.41], [0.07, 0.31, 30.48], [2.84, 6.04, 29.79], [4.37, 11.56, 53.64], [4.37, 10.09, 52.67], [2.9, 8.56, 52.69], [4.37, 6.96, 52.52], [2.9, 0.92, 52.61], [2.9, 5.32, 52.32], [4.38, 3.9, 51.91], [2.9, 10.8, 51.35], [4.37, 1.89, 51.24], [2.9, 8.87, 50.47], [4.37, 7.36, 50.35], [2.9, 5.82, 50.19], [4.37, 11.72, 50.16], [4.37, 4.18, 49.99], [2.9, 2.61, 49.83], [4.37, 9.68, 49.19], [2.9, 0.72, 48.86], [4.37, 7.79, 48.29], [2.9, 6.25, 48.11], [4.37, 4.65, 47.93], [2.9, 10.56, 47.93], [2.9, 3.06, 47.75], [4.37, 1.52, 47.55], [2.9, 8.59, 46.99], [4.37, 11.42, 46.61], [2.9, 6.69, 46.05], [4.37, 5.15, 45.85], [2.9, 3.55, 45.67], [4.37, 9.45, 45.67], [4.37, 1.95, 45.49], [2.9, 0.42, 45.3], [4.37, 7.49, 44.73], [2.9, 10.32, 44.35], [4.37, 5.58, 43.79], [2.9, 4.05, 43.6], [4.37, 2.45, 43.41], [2.9, 8.35, 43.41], [2.9, 0.85, 43.23], [4.37, 11.12, 43.04], [2.9, 6.38, 42.47], [4.37, 9.22, 42.09], [2.9, 4.48, 41.53], [4.37, 2.95, 41.34], [2.9, 1.34, 41.15], [4.37, 7.25, 41.15], [4.37, 11.55, 40.97], [2.9, 10.02, 40.78], [4.37, 5.28, 40.22], [5.84, 8.12, 39.83], [4.37, 3.38, 39.27], [2.9, 1.85, 39.08], [4.37, 0.24, 38.9], [2.9, 6.15, 38.9], [5.84, 10.45, 38.71], [4.37, 8.91, 38.52], [2.9, 4.18, 37.96], [4.37, 7.01, 37.58], [5.84, 2.28, 37.01], [4.37, 0.74, 36.82], [2.9, 10.94, 36.64], [4.37, 5.04, 36.64], [4.37, 9.36, 36.47], [2.9, 7.82, 36.28], [4.37, 3.06, 35.7], [5.83, 5.93, 35.35], [4.37, 1.15, 34.75], [2.89, 11.42, 34.55], [4.37, 9.8, 34.4], [2.9, 3.95, 34.43], [5.84, 8.26, 34.2], [4.37, 6.73, 34.02], [2.92, 1.91, 33.41], [4.37, 4.83, 33.14], [5.71, 0.03, 32.48], [4.37, 10.37, 32.38], [2.88, 8.71, 32.01], [4.35, 2.97, 32.21], [4.38, 7.11, 31.9], [2.81, 5.57, 31.84], [5.86, 3.74, 31.08], [1.43, 11.56, 53.64], [1.43, 10.09, 52.67], [5.84, 8.56, 52.69], [1.43, 6.96, 52.52], [5.84, 0.92, 52.61], [5.84, 5.32, 52.32], [1.44, 3.9, 51.91], [5.84, 10.8, 51.35], [1.43, 1.89, 51.24], [5.84, 8.87, 50.47], [1.43, 7.36, 50.35], [5.84, 5.82, 50.19], [1.43, 11.72, 50.16], [1.43, 4.18, 49.99], [5.84, 2.61, 49.83], [1.43, 9.68, 49.19], [5.84, 0.72, 48.86], [1.43, 7.79, 48.29], [5.84, 6.25, 48.11], [1.43, 4.65, 47.93], [5.84, 10.56, 47.93], [5.84, 3.06, 47.75], [1.43, 1.52, 47.55], [5.84, 8.59, 46.99], [1.43, 11.42, 46.61], [5.84, 6.69, 46.05], [1.43, 5.15, 45.85], [5.84, 3.55, 45.67], [1.43, 9.45, 45.67], [1.43, 1.95, 45.49], [5.84, 0.42, 45.3], [1.43, 7.49, 44.73], [5.84, 10.32, 44.35], [1.43, 5.58, 43.79], [5.84, 4.05, 43.6], [1.43, 2.45, 43.41], [5.84, 8.35, 43.41], [5.84, 0.85, 43.23], [1.43, 11.12, 43.04], [5.84, 6.38, 42.47], [1.43, 9.22, 42.09], [5.84, 4.48, 41.53], [1.43, 2.95, 41.34], [5.84, 1.34, 41.15], [1.43, 7.25, 41.15], [1.43, 11.55, 40.97], [5.84, 10.02, 40.78], [1.43, 5.28, 40.22], [2.9, 8.12, 39.83], [1.43, 3.38, 39.27], [5.84, 1.85, 39.08], [1.43, 0.24, 38.9], [5.84, 6.15, 38.9], [2.9, 10.45, 38.71], [1.43, 8.91, 38.52], [5.84, 4.18, 37.96], [1.43, 7.01, 37.58], [2.9, 2.28, 37.01], [1.43, 0.74, 36.82], [5.84, 10.94, 36.64], [1.43, 5.04, 36.64], [1.43, 9.35, 36.46], [5.84, 7.82, 36.28], [1.43, 3.07, 35.7], [2.91, 5.93, 35.35], [1.43, 1.14, 34.73], [5.85, 11.42, 34.55], [1.43, 9.84, 34.31], [5.83, 3.95, 34.43], [2.9, 8.26, 34.2], [1.43, 6.74, 34.07], [5.82, 1.91, 33.41], [1.42, 4.85, 33.2], [3.04, 11.83, 32.48], [1.44, 10.32, 32.16], [5.87, 8.74, 32.02], [1.41, 2.83, 32.2], [1.42, 7.09, 32.05], [0.03, 5.56, 31.84], [2.84, 3.76, 31.1]], "largest_force_eV_per_A": 0.056}, "notes_on_the_results": {"warnings": ["Alone, the slab of MgMoN₂ has states deep in its gap, as a face that isn't fully reconstructed does. Its bare levels, the dipole and the work may therefore be far from a real surface's, and so may the line-up where the crystals hardly bond.", "The joined cell has next to no gap in r²SCAN, so the offsets depend on how the states there are filled."]}, "run_times": ["structure search with the learned potential PET-MAD and D3 (280 atoms): 866 s on 16 vCPUs (AMD EPYC).", "r²SCAN+rVV10 potentials and edges of a bulk crystal in our DFT code, 2 runs (8 to 40 atoms): 4 to 16 s each on 16 vCPUs (AMD EPYC, Intel Xeon).", "HSE06 band edges of a bulk crystal in our DFT code (40 atoms): 50 s on 60 vCPUs (AMD EPYC).", "HSE06 band edges of a bulk crystal in our DFT code (8 atoms): 5 s on 16 vCPUs (AMD EPYC).", "r²SCAN+rVV10 relaxation of a slab in our DFT code, 8 runs (120 to 280 atoms): 129 to 4,173 s each on 16 vCPUs (AMD EPYC, Intel Xeon).", "r²SCAN+rVV10 single point of a slab in our DFT code, 7 runs (120 to 280 atoms): 57 to 468 s each on 16 vCPUs (AMD EPYC, Intel Xeon)."]}